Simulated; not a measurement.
{"material": "I4₁/amd Sn(100) on R-3m YOF(0001)", "family": "metals on semiconductors and insulators", "design": {"substrate": "YOF", "film": "Sn", "fit": 1}, "method": "One abrupt interface between two stoichiometric slabs in vacuum, at 0 K, with the film strained to the substrate. Each crystal was relaxed beforehand in r²SCAN+rVV10 in VASP. The learned potential PET-MAD ranked its faces and endings, and with D3 chose the arrangement, and but for a ferromagnet set the film's thinning and inner displacements and each slab's far face, which DFT holds as they are. r²SCAN+rVV10 in our DFT code (PAW, 480 eV, dipole correction) relaxed up to 6 Å on each side of the interface, and the same atoms of each slab alone, for up to three pairs of endings. The values are those of the pair with the highest work of separation less what its two cuts cost in the potential. Band edges are those of the unstrained bulk crystals in HSE06, plus any spin–orbit shift from r²SCAN in VASP, lined up by the atoms' potentials in each slab's middle, and followed to the interface along any field there.", "check_against_measurements": {"summary": "The barriers were compared with published measurements on 249 pairs, whatever face was measured and with a pair's two barriers related by its measured gap, and were 0.45 eV off for electrons and 0.53 for holes (root mean square), with the largest misses on wide gaps. Their differences between two substrates under one metal beat predicting none, though for electrons only narrowly without the gaps of over 5 eV, but those between two metals on one substrate didn't: they were 0.44 eV off against 0.38, though 70% of those measured at 0.2 eV or more had the right sign. The works were compared with those of 62 pairs, mostly from liquid drops on ceramics or glass and then raised by 28% (the median by which the solid metals' calculated surface energies exceed their liquids' measured surface tensions), and were 0.76 J/m² too high on average, most of all on nitrides, SiC and diamond, and their differences were worse than predicting none (1.04 against 0.54 J/m²). The dipole is unchecked. Where two metals' barriers were calculated to differ by 0.65 eV or more, the measured difference was typically a third of that, so a ranking of metals is the calculation's, and may not hold in real contacts. The 25 electron barriers that were calculated at 0.6 eV or less, with 1.5 eV or more for holes, were 0.5 eV too low on average. About a fifth of the library was added after this comparison: most of its magnets, ordered alloys and semimetals, every crystal of over 24 atoms, and those with Pr, Nd or a noble gas. Eleven electron barriers with those metals, seven of them Cr's, were then 0.77 eV off, or 0.43 without Cr on BN, which was 2.2 eV too low. Three more were stopped unfinished.", "properties": {"electron barrier": {"bar": "missed, with an error in a change of substrate of 0.63 eV, against a bar of 0.40 and 1.31 for predicting no change", "least_change_taken_as_resolved": "0.65 eV"}, "hole barrier": {"bar": "missed, with an error in a change of substrate of 0.80 eV, against a bar of 0.40 and 1.71 for predicting no change", "least_change_taken_as_resolved": "0.8 eV"}}, "failed": {"a barrier's change between two metals on one substrate": "an error of 0.44 eV, against a bar of 0.40 and 0.38 for predicting no change", "work of separation": "an error in a change of 1.04 J/m², against a bar of 0.45 and 0.54 for predicting no change"}}, "known_limit": "Against measurements of liquid metals on crystals with a gap, this method's works of separation did worse than predicting no change. They are those of ideal, clean faces, and can be many times the measured ones, above all on diamond, SiC and nitrides. Our DFT code often warns that a k-mesh, which is shifted off Γ, lacks the crystal's symmetry. For 107 bulk crystals with that warning, the HSE06 gaps were within 0.1 eV of VASP's. Its effect on the slabs is untested.", "warnings": ["Nothing tests whether the two crystals would react, or whether this interface could be grown. Other faces, endings or oxygen contents can give very different values."], "substrate": {"formula": "YOF", "space_group": "R-3m", "lattice_lengths_A": [3.786, 3.786, 18.832], "face": "(0001)", "cells_in_the_ending": 1, "outer_planes_before_relaxing": "F, Y at 1.0 Å, O at 1.6 Å", "hse06_gap_eV": 6.66, "spin_orbit_coupling_included": true, "bare_ionisation_energy_eV": 7.53, "bare_electron_affinity_eV": 0.87}, "film": {"formula": "Sn", "space_group": "I4_1/amd", "lattice_lengths_A": [5.836, 5.836, 3.185], "face": "(100)", "cells_in_the_ending": 1, "outer_planes_before_relaxing": "Sn₂, Sn₂ at 2.9 Å", "bare_work_function_eV": 4.17}, "fit": "2 cells of Sn(100) on 3 of YOF(0001), with [01-1] along [10-10], in 37.2 Å² and 70 atoms; the film is strained by +2.9% and −2.7% in the plane and +0.5% along its normal", "values": {"electron_barrier_eV": 3.11, "hole_barrier_eV": 3.55, "work_of_separation_J_per_m2": 0.32, "shortest_distance_across_A": 3.01, "interface_dipole_eV": 0.18}, "standard_errors": {}, "definitions": {"electron_barrier_eV": "The substrate's conduction edge less the Fermi level.", "hole_barrier_eV": "The Fermi level less the substrate's valence edge.", "work_of_separation_J_per_m2": "The energy to part the interface into two relaxed slabs, with the film still strained.", "shortest_distance_across_A": "The shortest distance between an atom of the substrate and one of the film.", "interface_dipole_eV": "How far joining raises the film's levels against the substrate's, from where a common vacuum level puts them."}, "search": ["the learned potential PET-MAD, with D3's dispersion, relaxed 32 placings, and has a work of separation of 0.34 J/m² for this one", "YOF ends, before relaxing and in one cell of its face, in F, Y at 1.0 Å, O at 1.6 Å", "Sn ends, before relaxing and in one cell of its face, in Sn₂, Sn₂ at 2.9 Å"], "other_endings": [], "bonding": "shortest distance across 3.01 Å (Sn–F, the film's atom first); contacts within 1.17 times their covalent radii and 0.7 Å of both atoms' shortest: none", "structure": {"cell_A": [[0.0, 6.558, 0.0], [-5.679, -3.279, 0.0], [0.0, 0.0, 43.2]], "symbols": "F Y O O Y F F Y O O Y F F Y O O Y F F Y O O Y F F Y O O Y F F Y O O Y F F Y O O Y F F Y O O Y F F Y O O Y F Sn Sn Sn Sn Sn Sn Sn Sn Sn Sn Sn Sn Sn Sn Sn Sn", "substrate_atoms": 54, "positions_from_the_learned_potential_A": [[-1.89, 1.1, 7.04], [-3.79, 2.19, 8.1], [-3.78, 0.0, 8.67], [-3.79, 2.19, 10.36], [-0.0, 0.0, 10.92], [-1.89, 1.09, 11.98], [-1.89, 3.28, 13.33], [-1.89, 1.09, 14.38], [-3.79, 2.19, 14.94], [-1.89, 1.09, 16.65], [-3.79, 2.19, 17.21], [-3.79, 0.0, 18.26], [-3.79, 2.19, 19.66], [-5.68, 3.28, 20.67], [-1.89, 1.09, 21.25], [-1.91, 3.27, 22.95], [-1.88, 1.09, 23.49], [-3.77, 2.19, 24.67], [-3.78, -2.18, 7.04], [-5.68, -1.09, 8.1], [-5.68, 3.28, 8.67], [-5.68, -1.09, 10.36], [-1.89, 3.28, 10.92], [-3.79, 4.37, 11.98], [-3.79, -0.0, 13.33], [-3.79, 4.37, 14.38], [-5.68, -1.09, 14.94], [-3.79, 4.37, 16.65], [-5.68, -1.09, 17.21], [-5.68, 3.28, 18.26], [-0.0, 2.19, 19.65], [-1.9, 3.28, 20.67], [-3.79, -2.18, 21.25], [-3.79, 0.01, 22.95], [-3.79, -2.17, 23.49], [-0.01, 2.18, 24.57], [-5.68, 1.1, 7.04], [-1.89, 5.46, 8.1], [-1.89, 3.28, 8.67], [-1.89, -1.09, 10.36], [-3.79, 0.0, 10.92], [-5.68, 1.09, 11.98], [-0.0, 6.56, 13.33], [-5.68, 1.09, 14.38], [-1.89, 5.46, 14.94], [-0.0, 4.37, 16.65], [-1.89, 5.46, 17.21], [-1.89, 3.28, 18.26], [-1.89, -1.09, 19.65], [-3.79, 0.0, 20.67], [-0.01, 4.37, 21.25], [-5.67, 3.27, 22.95], [-0.01, 4.36, 23.48], [-1.9, -1.09, 24.58], [-3.24, -0.87, 36.16], [-2.99, 2.55, 36.16], [-3.31, 2.37, 33.21], [-2.92, -0.69, 33.21], [-3.32, -0.89, 30.26], [-2.9, 2.61, 30.28], [-3.45, 2.31, 27.24], [-2.9, -0.82, 27.3], [-0.4, 0.77, 36.16], [-0.15, 4.19, 36.16], [-0.48, 4.01, 33.21], [-0.08, 0.95, 33.21], [-0.46, 0.72, 30.27], [-0.05, 4.26, 30.32], [-0.45, 4.01, 27.46], [-0.2, 1.04, 27.32]], "relaxed_positions_A": [[-1.89, 1.1, 7.04], [-3.79, 2.19, 8.1], [-3.78, 0.0, 8.67], [-3.79, 2.19, 10.36], [-0.0, 0.0, 10.92], [-1.89, 1.09, 11.98], [-1.89, 3.28, 13.33], [-1.89, 1.09, 14.38], [-3.79, 2.19, 14.94], [-1.89, 1.09, 16.65], [-3.79, 2.19, 17.21], [-3.79, 0.0, 18.26], [-3.78, 2.19, 19.62], [-5.68, 3.28, 20.67], [-1.89, 1.09, 21.23], [-1.89, 3.28, 22.91], [-1.89, 1.09, 23.47], [-3.77, 2.19, 24.54], [-3.78, -2.18, 7.04], [-5.68, -1.09, 8.1], [-5.68, 3.28, 8.67], [-5.68, -1.09, 10.36], [-1.89, 3.28, 10.92], [-3.79, 4.37, 11.98], [-3.79, 0.0, 13.33], [-3.79, 4.37, 14.38], [-5.68, -1.09, 14.94], [-3.79, 4.37, 16.65], [-5.68, -1.09, 17.21], [-5.68, 3.28, 18.26], [0.0, 2.19, 19.62], [-1.89, 3.28, 20.67], [-3.78, -2.18, 21.23], [-3.78, 0.01, 22.91], [-3.78, -2.18, 23.47], [0.0, 2.18, 24.51], [-5.68, 1.1, 7.04], [-1.89, 5.46, 8.1], [-1.89, 3.28, 8.67], [-1.89, -1.09, 10.36], [-3.79, 0.0, 10.92], [-5.68, 1.09, 11.98], [0.0, 6.56, 13.33], [-5.68, 1.09, 14.38], [-1.89, 5.46, 14.94], [0.0, 4.37, 16.65], [-1.89, 5.46, 17.21], [-1.89, 3.28, 18.26], [-1.89, -1.09, 19.62], [-3.78, 0.0, 20.67], [0.0, 4.37, 21.23], [-5.67, 3.28, 22.91], [-0.0, 4.37, 23.48], [-1.89, -1.09, 24.51], [-3.3, -0.88, 36.35], [-3.06, 2.54, 36.35], [-3.38, 2.35, 33.4], [-2.99, -0.7, 33.4], [-3.3, -0.94, 30.45], [-3.06, 2.57, 30.47], [-3.35, 2.35, 27.52], [-3.06, -0.77, 27.5], [-0.46, 0.75, 36.35], [-0.22, 4.18, 36.35], [-0.54, 3.99, 33.4], [-0.15, 0.94, 33.4], [-0.54, 0.73, 30.44], [-0.14, 4.2, 30.42], [-0.48, 4.02, 27.49], [-0.23, 0.9, 27.5]], "largest_force_eV_per_A": 0.037}, "run_times": ["structure search with the learned potential PET-MAD and D3 (70 atoms): 137 s on 16 vCPUs (AMD EPYC).", "r²SCAN+rVV10 potentials and edges of a bulk crystal in our DFT code (6 atoms): 11 s on 16 vCPUs (AMD EPYC).", "HSE06 band edges of a bulk crystal in our DFT code (6 atoms): 9 s on 16 vCPUs (AMD EPYC).", "r²SCAN+rVV10 relaxation of a slab in our DFT code, 3 runs (16 to 70 atoms): 35 to 228 s each on 16 vCPUs (AMD EPYC).", "r²SCAN+rVV10 single point of a slab in our DFT code, 3 runs (16 to 70 atoms): 12 to 90 s each on 16 vCPUs (AMD EPYC)."]}